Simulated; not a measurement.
{"reaction": "IrF6 + HI → IrF5I + HF", "what": "Protolysis in the gas: the I of HI takes the place of F on Ir, and that leaves with its H.", "about": "One reaction of two uncharged molecules in the gas. The first is a precursor for atomic layer or chemical vapour deposition, a fragment of one or the product of its earlier exchanges, and the other a co-reactant, etchant, by-product or radical that it may meet. Such reactions run where doses overlap, and are only analogues of those on a surface. The reaction was listed by rule, so the same pair may react faster in another way, and its molecules may never have been made. Each is taken as a monomer, though some, such as BH3 and many of Al's, dimerise. Formulas show which atoms are joined, and no multiple bonds.", "method": {"program": "PySCF 2.15.1, in Gaussian basis sets with density fitting. Elements beyond Kr have scalar-relativistic core potentials, and lighter ones no relativity.", "search": "The learned potential OrbMol-v2 searched each molecule's shapes, conformers and spins. It sought the path from random guesses with the bonds half made, and by drawing the free molecules together, and followed each saddle down on both sides. Isomers of one complex are taken to interconvert freely.", "structures": "The lowest few forms of each molecule and the lowest path's saddles were relaxed in ωB97X-D3(BJ), in def2-TZVP with def2-SVP on C and H. So were that path's intermediates, and the reactants' complex and the deepest one where the potential binds them by over 34 kJ/mol, in one whole spin. That functional also gave the harmonic vibrations (by finite differences), the dipoles, the Mayer bond orders and the Hirshfeld charges, whose free atoms are spherical, spin-restricted Hartree–Fock ones.", "energies": "Single points on those structures in def2-TZVPD, with no counterpoise correction. ωB97M-V is the main method, and each molecule has the spin that is lowest in it. Open shells are unrestricted, and so is a singlet saddle, pair's complex or molecule with a partly filled d shell, where ωB97X-D3(BJ) finds that lower. Those states were tested for stability only in that functional, from which the others start. The d⁰ molecules of Cr, Ru and Os were tested too, unless a doubt says otherwise, but are taken as open shells only where all four functionals prefer that by 8 kJ/mol or more, since exact exchange favours it. Other singlet molecules are restricted and untested. r²SCAN has no exact exchange, and usually puts barriers too low. Spin–orbit coupling is left out, but for the levels of free O, OH and halogen atoms, which are from separate first-order PBE0 runs in our DFT code.", "CCSD(T)": "On restricted Hartree–Fock orbitals with a frozen core, in def2-TZVPP, plus MP2's change on going to def2-QZVPP. It isn't extrapolated to a complete basis. Transition metals' outer s and p shells, and the d shells of Ga to Br and In to I, are correlated in these valence bases with no counterpoise correction, which overbinds their saddles and complexes (by up to 26 kJ/mol, or 39%, in a few tests in MP2).", "thermal_terms": "Ideal gases at 1 bar, of rigid rotors with unscaled harmonic vibrations, each in one conformer. The entropy of modes under about 100 cm⁻¹ is damped by Grimme's formula. All the methods share these terms.", "rates": "Transition-state theory from the free reactants over each saddle, with Eckart's tunnelling. That is in series with their meeting, as hard spheres 5 Å across, and with the products' parting, by detailed balance with such a meeting (or for a single product, with its falling apart at kT/h). They're forward rates, in the limit of high pressure, with any complex in a steady state. An error of 10 kJ/mol changes one eightfold at 300 °C. The shared entropies' error can be tenfold too, and isn't in the spread."}, "known_errors": ["Against measurements on small molecules, ωB97M-V missed three of our five marks. Its reaction enthalpies are off by 7 kJ/mol on average (8%) in 27 cases with no transition metal, which passed, and by 20 (24%) in 14 with one, which missed. Its 16 rates of abstraction are off threefold on average, which passed. Its 12 other rates are off twentyfold, and their changes between like cases by 106%, which missed. The worst are its only two of transition metals: Ti(NMe2)4 with NH3 is ten million times too slow, for no known reason, and Fe(CO)4 with H2, which changes spin, 20,000 times too fast. Its 20 activation energies are off by 7 kJ/mol (42%), which missed. In that order CCSD(T), which lacks that Ti case, is off by 6%, 16%, elevenfold, eightfold and 21%. Four more cases have no calculated rate. Nearly all the rates are of silanes and germanes, and none is of Mo, W, Ru, Rh or Ir, nor of an exchange between centres, a silylation, an addition to an oxo or a transfer of O.", "In 47 random cases with a rate, most of them small, a separate search from other random starts gave one over ten times higher in 1 (2%), by 300,000 times, and over ten times lower in 2.", "DFT refines only the potential's lowest saddle for a stage, unless that fails. "], "molecules": {"IrF6": {"spin": "quartet", "reacting_bonds": ["Ir–F 1.83 Å, order 0.96"], "charges_e": ["Ir +0.87"], "dipole_D": 0.0, "symmetry_number": 24}, "HI": {"spin": "singlet", "reacting_bonds": ["H–I 1.61 Å, order 0.99"], "dipole_D": 0.51, "symmetry_number": 1}, "IrF5I": {"spin": "quartet", "other_spins_over_it_kJ_mol": {"doublet, as one determinant that mixes spins (⟨S²⟩ is 1.76 in ωB97M-V), so the pure spin's gap can be far from this": {"ωB97M-V": 4.7, "PW6B95-D3(BJ)": 22.5, "PBE0-D3(BJ)": 26.6, "r²SCAN-D4": 40.8}}, "reacting_bonds": ["Ir–I 2.56 Å, order 0.92"], "charges_e": ["Ir +0.63"], "dipole_D": 6.34, "symmetry_number": 4}, "HF": {"spin": "singlet", "reacting_bonds": ["H–F 0.93 Å, order 0.97"], "dipole_D": 1.9, "symmetry_number": 1}}, "reaction_enthalpy_at_298_K_kJ_mol": {"ωB97M-V": -72.1, "PW6B95-D3(BJ)": -81.0, "PBE0-D3(BJ)": -74.8, "r²SCAN-D4": -64.0, "CCSD(T)": -75.7, "range": "17.0 kJ/mol, 23% of their mean size", "signs": "agree"}, "of_which_zero_point_kJ_mol": 2.9, "reaction_entropy_at_298_K_J_mol_K": 20.9, "ωB97M-V_reaction_free_energy_at_1_bar_kJ_mol": {"100 °C": -79.6, "200 °C": -81.5, "300 °C": -83.4, "400 °C": -85.2}, "paths": [{"whole_spin": "quartet", "tries": 192, "path": "The lowest found. A lower one may exist.", "stages": [{"saddle_between": "the reactants' complex and an intermediate that of the reacting bonds has only the old Ir–F and the new H–F, by descents in DFT", "imaginary_mode_cm-1": "179i", "enthalpy_over_the_free_reactants_at_298_K_kJ_mol": {"ωB97M-V": -2.2, "PW6B95-D3(BJ)": 3.4, "PBE0-D3(BJ)": 18.4, "r²SCAN-D4": 27.5, "CCSD(T)": 25.1, "range": "29.7 kJ/mol, 194% of their mean size", "signs": "differ"}, "of_which_zero_point_kJ_mol": 0.3, "entropy_at_298_K_J_mol_K": -103.7, "other_bonds_between_the_two": ["F–I 2.40 Å, order 0.34"], "charge_on_the_first_reactants_atoms_e": -0.57, "spin_on_them": 2.26, "structure_Å": "Ir 0.00 0.00 0.00; F 1.52 -0.50 0.90; F 1.13 0.53 -1.53; F -0.25 -1.71 -0.72; F 0.24 1.77 0.66; F -1.09 -0.48 1.42; F -1.43 0.62 -1.02; I 0.79 2.84 -2.10; H -0.38 2.09 -2.92"}, {"saddle_between": "an intermediate that of the reacting bonds has only the old Ir–F and the new H–F and the products' complex, by descents in DFT", "imaginary_mode_cm-1": "124i", "enthalpy_over_the_free_reactants_at_298_K_kJ_mol": {"ωB97M-V": -24.0, "PW6B95-D3(BJ)": -2.3, "PBE0-D3(BJ)": 15.5, "r²SCAN-D4": 55.3, "CCSD(T)": 1.1, "range": "79.3 kJ/mol, 404% of their mean size", "signs": "differ"}, "of_which_zero_point_kJ_mol": 9.7, "entropy_at_298_K_J_mol_K": -103.7, "charge_on_the_first_reactants_atoms_e": -0.26, "spin_on_them": 2.06, "structure_Å": "Ir 0.00 0.00 0.00; F 1.44 -1.04 0.45; F 1.62 1.33 -1.35; F 0.20 -0.54 -1.83; F -0.28 0.45 1.82; F -1.23 -1.33 0.26; F -1.23 1.24 -0.52; I 1.56 2.50 1.57; H 1.35 0.72 -2.04"}], "lowest_complexes_found": [{"what": "the products' complex", "enthalpy_over_the_free_reactants_at_298_K_kJ_mol": {"ωB97M-V": -127.0, "PW6B95-D3(BJ)": -114.0, "PBE0-D3(BJ)": -106.4, "r²SCAN-D4": -77.1, "range": "49.9 kJ/mol, 47% of their mean size", "signs": "agree"}, "entropy_at_298_K_J_mol_K": -104.5, "other_bonds_between_the_two": ["F–I 2.65 Å, order 0.17", "F–H 1.50 Å, order 0.14"], "charge_on_the_first_reactants_atoms_e": -0.5, "spin_on_them": 2.13}, {"what": "an intermediate that of the reacting bonds has only the old Ir–F and the new H–F", "enthalpy_over_the_free_reactants_at_298_K_kJ_mol": {"ωB97M-V": -80.6, "PW6B95-D3(BJ)": -54.8, "PBE0-D3(BJ)": -44.5, "r²SCAN-D4": -5.7, "range": "74.9 kJ/mol, 161% of their mean size", "signs": "agree"}, "entropy_at_298_K_J_mol_K": -99.9, "charge_on_the_first_reactants_atoms_e": -0.29, "spin_on_them": 2.07}, {"what": "the reactants' complex", "enthalpy_over_the_free_reactants_at_298_K_kJ_mol": {"ωB97M-V": -14.8, "PW6B95-D3(BJ)": -7.8, "PBE0-D3(BJ)": 5.9, "r²SCAN-D4": 18.7, "range": "33.5 kJ/mol, 284% of their mean size", "signs": "differ"}, "entropy_at_298_K_J_mol_K": -102.5, "other_bonds_between_the_two": ["F–I 2.45 Å, order 0.29", "F–I 2.61 Å, order 0.16"], "charge_on_the_first_reactants_atoms_e": -0.52, "spin_on_them": 2.29}]}], "rates": {"°C": [100, 200, 300, 400], "log10_rate_constant_cm3_per_molecule_and_s": {"ωB97M-V": [-11.6, -11.5, -11.5, -11.4], "PW6B95-D3(BJ)": [-12.4, -12.3, -12.1, -12.0], "PBE0-D3(BJ)": [-14.6, -14.0, -13.6, -13.2], "r²SCAN-D4": [-19.7, -17.9, -16.8, -16.0], "CCSD(T)": [-15.4, -14.6, -14.0, -13.5], "range": [8.1, 6.4, 5.3, 4.6]}, "ωB97M-V_log10_chance_per_collision": [-2.0, -2.0, -1.9, -1.9], "ωB97M-V_limited_at_300_°C_by": "a saddle", "ωB97M-V_tunnelling_factor_at_the_highest_saddle": [1.0, 1.0, 1.0, 1.0]}, "doubts": ["An open 5d shell has strong spin–orbit coupling, which is left out, and can move these energies by tens of kJ/mol.", "Some of these results are doubtful; see the notes after them."], "notes_on_the_results": {"doubts": ["Its highest saddle lies below the free reactants in electronic energy, where transition-state theory overstates the rate."]}, "run_times": ["search over shapes, conformers and spins, with the learned potential OrbMol-v2, 4 runs (2 to 7 atoms): 7 to 32 s each on 4 vCPUs (AMD EPYC, Intel Xeon).", "ωB97X-D3(BJ) relaxations and vibrations, and single points in four functionals, in PySCF, 2 runs (7 atoms): 3,245 to 5,299 s each on 16 vCPUs (AMD EPYC).", "ωB97X-D3(BJ) relaxations and vibrations, and single points in four functionals, in PySCF, 2 runs (2 atoms): 10 to 11 s each on 4 vCPUs (AMD EPYC).", "search for a reaction's path, with the learned potential OrbMol-v2, 2 runs (9 atoms): 184 to 214 s each on 16 vCPUs (AMD EPYC, Intel Xeon).", "ωB97X-D3(BJ) single points along a path, and a saddle search from its top, in PySCF (9 atoms): 7,047 s on 8 vCPUs (AMD EPYC).", "ωB97X-D3(BJ) saddle search and vibrations, and single points in four functionals, in PySCF (9 atoms): 3,958 s on 8 vCPUs (AMD EPYC).", "ωB97X-D3(BJ) relaxation of a complex, its vibrations, and single points in four functionals, in PySCF, 3 runs (9 atoms): 2,073 to 2,804 s each on 8 vCPUs (AMD EPYC, Intel Xeon).", "CCSD(T) in a triple-zeta basis, and MP2 in that and a quadruple-zeta one, in PySCF, 3 runs (7 to 9 atoms): 6,029 to 18,694 s each on 32 vCPUs (AMD EPYC, Intel Xeon).", "CCSD(T) in a triple-zeta basis, and MP2 in that and a quadruple-zeta one, in PySCF (7 atoms): 3,029 s on 16 vCPUs (AMD EPYC).", "CCSD(T) in a triple-zeta basis, and MP2 in that and a quadruple-zeta one, in PySCF, 2 runs (2 atoms): 4 to 5 s each on 4 vCPUs (AMD EPYC)."]}